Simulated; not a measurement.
{"property": "energy of slip along a plane", "host": "GaP", "host_structure": "wurtzite", "slip": "slip by 1/3[-1 -1 2 3] on (1 1 -2 2)", "series": ["The slip by 1/3[-1 -1 2 3] on (1 1 -2 2) in wurtzite crystals", "Slip in wurtzite GaP"], "definition": "It's the generalised stacking-fault energy: the excess over the perfect crystal, for each unit of area, as the crystal above a plane slips on that below. Its highest value is the unstable fault energy, and isn't a dislocation's Peierls barrier. On the straight path the atoms and the cell relax only along the normal. On the free path they also relax sideways, at right angles to the vector. No atom relaxes along the vector, and the plane keeps its smallest cell, so a lower route may exist. Where the plane has unlike gaps between its layers of atoms, the curve is for one of them, which the structure shows.", "method": "r²SCAN, with plane waves and PAW, in a leaning periodic cell of 52 atoms with no vacuum, and one slip plane in its 21 Å. The learned potential PET-MAD mapped 187 shifts, up to 2.6 Å to either side of the straight path. Its lowest route gave the free path's starts. The plane waves faded out smoothly about a cutoff of 360 eV, with Gaussian smearing of 0.05 eV, and energies are taken to zero width. It was relaxed on 4×4×1 k-points, and its energy is on 7×6×1 (generalised). The DFT code's search for lower electronic states ran on each final structure, and included magnetic ones. HSE06, PBEsol and LDA repeated the highest points as single points on r²SCAN's structures, at 300, 300 and 300 eV. The structures were scaled by 0.997 for PBEsol and 0.989 for LDA, which brings the pure host to that functional's own volume. HSE06 took the coarser mesh, and its energies add r²SCAN's change from that to the finer one. There is no spin–orbit coupling, and no vibration or temperature. Neighbours are listed out to 2.88 Å, or to 1.22 times the nearest one's distance if that is more.", "known_errors": "The energy of slip hasn't been checked against measurements. Cells half as long again moved six curves' tops by 0.3% on average. A search on a wider grid, with about four times the points, found no lower unbroken path for any of 20 curves drawn at random.", "geometry_r2SCAN": {"vector_in_the_printed_cells_ang": [0.0, 7.412, 0.0], "its_length_ang": 7.412, "gap_between_the_atomic_planes_ang": 1.228}, "straight_path": {"highest_energy_mJ_per_m2": {"r2SCAN": 2131, "HSE06": 2139, "PBEsol": 2028, "LDA": 2129}, "agreement": "The methods agree on the sign. They span 111, or 5% of their mean size.", "its_share_of_the_vector": 0.75, "steepest_slope_r2SCAN_GPa": 20.36, "curve_r2SCAN": {"share_of_the_vector": [0.062, 0.125, 0.188, 0.25, 0.312, 0.375, 0.438, 0.5, 0.562, 0.625, 0.688, 0.75, 0.812, 0.875, 0.938], "energy_mJ_per_m2": [454, 1055, 1472, 1687, 1586, 1211, 809, 962, 1385, 1711, 1988, 2131, 1998, 1464, 570], "restoring_stress_GPa": [14.42, 10.89, 7.17, 1.55, -5.8, -9.68, -4.76, 9.22, 7.95, 6.48, 5.1, 0.53, -6.75, -16.34, -20.02], "expansion_along_the_normal_ang": [0.12, 0.29, 0.41, 0.48, 0.4, 0.27, 0.17, 0.23, 0.4, 0.52, 0.63, 0.7, 0.62, 0.37, 0.12], "gap_on_the_mesh_eV": [1.75, 0.9, 0.3, 0.07, 0.04, 0.54, 1.42, 1.32, 0.84, 0.62, 0.34, 0.11, 0.07, 0.52, 1.55], "shortest_distance_across_the_plane_ang": ["Ga–P 2.19", "Ga–P 2.17", "Ga–P 2.17", "Ga–P 2.19", "Ga–P 2.19", "Ga–P 2.22", "Ga–P 2.35", "Ga–P 2.26", "Ga–P 2.20", "Ga–P 2.18", "Ga–P 2.18", "Ga–P 2.19", "Ga–P 2.18", "Ga–P 2.16", "Ga–P 2.16"]}, "at_the_highest_point_r2SCAN": {"on_the_coarser_mesh_mJ_per_m2": 2130, "nearest_inequivalent_atoms": [{"element": "Ga", "height_ang": -2.52, "neighbours_ang": "2 P at 2.381, 2 P at 2.396", "bader_charge_e": 0.9}, {"element": "P", "height_ang": -1.24, "neighbours_ang": "1 Ga at 2.326, 1 Ga at 2.383, 1 Ga at 2.394", "bader_charge_e": -0.93}, {"element": "Ga", "height_ang": -1.09, "neighbours_ang": "1 P at 2.189, 1 P at 2.265, 1 P at 2.326", "bader_charge_e": 0.83}, {"element": "P", "height_ang": 1.09, "neighbours_ang": "1 Ga at 2.189, 1 Ga at 2.290, 1 Ga at 2.339", "bader_charge_e": -0.88}, {"element": "Ga", "height_ang": 1.37, "neighbours_ang": "1 P at 2.339, 1 P at 2.351, 1 P at 2.362", "bader_charge_e": 0.91}, {"element": "P", "height_ang": 2.59, "neighbours_ang": "1 Ga at 2.351, 1 Ga at 2.362, 1 Ga at 2.371, 1 Ga at 2.379", "bader_charge_e": -0.88}], "cell_ang": [[6.655, 0.0, 0.0], [0.0, 7.412, 0.0], [-3.328, 0.022, 22.063]], "atoms_ang": ["P 4.437 2.035 0.696", "P 5.546 5.740 0.696", "Ga 1.109 6.424 1.124", "Ga 2.218 2.718 1.124", "P 1.109 1.038 2.354", "P 2.218 4.744 2.354", "Ga 4.437 5.428 2.748", "Ga 5.546 1.722 2.748", "P 4.437 0.042 3.973", "P 5.546 3.748 3.974", "Ga 1.109 4.432 4.421", "Ga 2.218 0.726 4.421", "P 1.109 6.458 5.656", "P 2.218 2.752 5.656", "Ga 4.437 3.436 6.009", "Ga 5.546 7.142 6.008", "P 4.437 5.462 7.233", "P 5.546 1.756 7.233", "Ga 1.109 2.440 7.759", "Ga 2.218 6.146 7.759", "P 1.109 4.466 9.034", "P 2.218 0.760 9.034", "Ga 4.437 1.444 9.183", "Ga -1.109 5.150 9.183", "P 4.437 1.617 11.366", "P -1.109 5.323 11.366", "Ga 1.109 6.007 11.648", "Ga 2.218 2.301 11.648", "P 1.109 0.621 12.863", "P 2.218 4.327 12.863", "Ga 4.437 5.011 13.345", "Ga -1.109 1.305 13.345", "P 4.437 7.037 14.571", "P -1.109 3.331 14.572", "Ga 1.109 4.015 14.944", "Ga 2.218 0.309 14.944", "P 1.109 6.041 16.178", "P 2.218 2.335 16.179", "Ga -2.218 3.019 16.620", "Ga -1.109 6.725 16.620", "P -2.218 5.045 17.846", "P -1.109 1.339 17.846", "Ga 1.109 2.023 18.242", "Ga 2.218 5.729 18.242", "P 1.109 4.049 19.472", "P 2.218 0.343 19.472", "Ga -2.218 1.027 19.900", "Ga -1.109 4.733 19.900", "P -2.218 3.053 21.128", "P -1.109 6.758 21.128", "Ga 1.109 0.031 21.530", "Ga 2.218 3.737 21.530"]}}, "free_path": {"highest_energy_mJ_per_m2": {"r2SCAN": 1988, "HSE06": 1988, "PBEsol": 1910, "LDA": 2017}, "agreement": "The methods agree on the sign. They span 107, or 5% of their mean size.", "its_share_of_the_vector": 0.75, "curve_r2SCAN": {"share_of_the_vector": [0.062, 0.125, 0.188, 0.25, 0.312, 0.375, 0.438, 0.5, 0.562, 0.625, 0.688, 0.75, 0.812, 0.875, 0.938], "energy_mJ_per_m2": [410, 991, 1415, 1649, 1567, 1195, 737, 822, 1333, 1636, 1878, 1988, 1872, 1407, 555], "restoring_stress_GPa": [13.44, 10.84, 7.5, 1.99, -5.46, -9.98, -7.33, 11.13, 8.24, 5.73, 4.37, 0.02, -5.41, -15.06, -19.69], "expansion_along_the_normal_ang": [0.09, 0.25, 0.37, 0.46, 0.4, 0.28, 0.19, 0.23, 0.39, 0.5, 0.6, 0.7, 0.63, 0.36, 0.12], "move_to_the_side_ang": [0.0, 0.0, 0.0, 0.0, 0.0, 0.0, 0.0, 0.0, 0.0, 0.0, 0.0, 0.0, 0.0, 0.0, 0.0], "gap_on_the_mesh_eV": [1.76, 1.04, 0.38, 0.11, 0.12, 0.56, 1.52, 1.44, 0.76, 0.56, 0.42, 0.27, 0.28, 0.49, 1.54], "shortest_distance_across_the_plane_ang": ["Ga–P 2.23", "Ga–P 2.20", "Ga–P 2.19", "Ga–P 2.21", "Ga–P 2.20", "Ga–P 2.21", "Ga–P 2.27", "Ga–P 2.24", "Ga–P 2.20", "Ga–P 2.19", "Ga–P 2.20", "Ga–P 2.22", "Ga–P 2.21", "Ga–P 2.17", "Ga–P 2.17"]}, "at_the_highest_point_r2SCAN": {"on_the_coarser_mesh_mJ_per_m2": 1989, "nearest_inequivalent_atoms": [{"element": "P", "height_ang": -1.14, "neighbours_ang": "1 Ga at 2.289, 1 Ga at 2.311, 1 Ga at 2.424", "bader_charge_e": -0.9}, {"element": "P", "height_ang": -1.14, "neighbours_ang": "1 Ga at 2.290, 1 Ga at 2.311, 1 Ga at 2.424", "bader_charge_e": -0.9}, {"element": "Ga", "height_ang": -1.09, "neighbours_ang": "1 P at 2.215, 1 P at 2.290, 1 P at 2.312", "bader_charge_e": 0.85}, {"element": "Ga", "height_ang": -1.09, "neighbours_ang": "1 P at 2.215, 1 P at 2.289, 1 P at 2.311", "bader_charge_e": 0.85}, {"element": "P", "height_ang": 1.09, "neighbours_ang": "1 Ga at 2.215, 1 Ga at 2.263, 1 Ga at 2.318", "bader_charge_e": -0.9}, {"element": "P", "height_ang": 1.09, "neighbours_ang": "1 Ga at 2.215, 1 Ga at 2.262, 1 Ga at 2.318", "bader_charge_e": -0.9}], "cell_ang": [[6.655, 0.0, 0.0], [0.0, 7.412, 0.0], [-3.329, 0.022, 22.062]], "atoms_ang": ["P 4.438 2.035 0.705", "P 5.543 5.740 0.705", "Ga 1.107 6.424 1.122", "Ga 2.219 2.718 1.122", "P 1.114 1.038 2.351", "P 2.212 4.744 2.351", "Ga 4.430 5.428 2.761", "Ga 5.551 1.722 2.761", "P 4.439 0.042 3.988", "P 5.543 3.748 3.989", "Ga 1.106 4.432 4.414", "Ga 2.220 0.726 4.414", "P 1.135 6.458 5.647", "P 2.190 2.752 5.647", "Ga 4.409 3.436 6.028", "Ga 5.572 7.142 6.028", "P 4.432 5.462 7.267", "P 5.549 1.756 7.267", "Ga 1.127 2.440 7.749", "Ga 2.199 6.146 7.750", "P 1.314 4.466 9.067", "P 2.011 0.760 9.067", "Ga 4.196 1.444 9.115", "Ga -0.871 5.150 9.115", "P 4.511 1.617 11.301", "P -1.190 5.323 11.300", "Ga 0.911 6.007 11.785", "Ga 2.408 2.301 11.779", "P 1.168 0.621 12.896", "P 2.154 4.327 12.895", "Ga 4.360 5.011 13.314", "Ga -1.038 1.305 13.314", "P 4.463 7.037 14.544", "P -1.140 3.331 14.544", "Ga 1.068 4.015 14.978", "Ga 2.255 0.309 14.978", "P 1.117 6.041 16.194", "P 2.206 2.335 16.195", "Ga -2.228 3.019 16.609", "Ga -1.105 6.725 16.609", "P -2.215 5.045 17.838", "P -1.118 1.339 17.838", "Ga 1.099 2.023 18.255", "Ga 2.224 5.729 18.255", "P 1.110 4.049 19.481", "P 2.213 0.343 19.481", "Ga -2.224 1.027 19.897", "Ga -1.109 4.733 19.897", "P -2.218 3.053 21.125", "P -1.114 6.758 21.125", "Ga 1.104 0.031 21.539", "Ga 2.219 3.737 21.539"]}}, "perfect_crystal_r2SCAN": {"space_group": "P6_3mc (186)", "unstrained_cell_to_which_the_indices_refer": {"a_ang": 3.842, "b_ang": 3.842, "c_ang": 6.338, "alpha": 90.0, "beta": 90.0, "gamma": 120.0}, "bulk_modulus_at_fixed_shape_and_sites_GPa": 88, "unstrained_gap_eV": 1.74, "atoms": [{"element": "P", "neighbours_ang": "3 Ga at 2.358, 1 Ga at 2.369", "bader_charge_e": -0.93}, {"element": "Ga", "neighbours_ang": "3 P at 2.358, 1 P at 2.369", "bader_charge_e": 0.93}]}, "run_times": ["r²SCAN relaxation of the perfect crystal, in the DFT code (4 atoms): 10 s on 8 vCPUs (AMD EPYC).", "a search of paths of slip on the learned potential PET-MAD (32 atoms): 36 s on 16 vCPUs (AMD EPYC).", "r²SCAN single points of the perfect crystal, in the DFT code (52 atoms): 257 s on 8 vCPUs (Intel Xeon).", "r²SCAN relaxations and single points along a slip, in the DFT code, 30 runs (52 atoms): 79 to 527 s each on 16 vCPUs (AMD EPYC, Intel Xeon).", "HSE06 single points on r²SCAN's structures, in the DFT code (52 atoms): 910 s on 16 vCPUs (AMD EPYC 9755).", "PBEsol search for the perfect crystal's volume, in the DFT code (4 atoms): 21 s on 8 vCPUs (Intel Xeon).", "PBEsol single points on r²SCAN's structures, in the DFT code (52 atoms): 277 s on 16 vCPUs (AMD EPYC).", "LDA search for the perfect crystal's volume, in the DFT code (4 atoms): 18 s on 8 vCPUs (Intel Xeon).", "LDA single points on r²SCAN's structures, in the DFT code (52 atoms): 515 s on 16 vCPUs (Intel Xeon)."]}